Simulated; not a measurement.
{"property": "segregation of a dopant, solute or vacancy to a planar fault", "host": "Ru", "host_structure": "hcp", "fault": "coherent twin boundary on (1 0 -1 2)", "guest": "Mg on a site of Ru", "series": ["Guests on sites of Ru at the coherent twin boundary on (1 0 -1 2) in hcp Ru"], "definition": "A segregation energy is that of the cell with the guest at a site, less that with it at the reference, 8.2 Å from the fault's middle. A negative one means that the fault binds the guest. The crystal is mirrored across the boundary.", "method": "r²SCAN, with plane waves and PAW, in a fixed periodic cell of 264 sites, in which the faults lie 17 Å apart and the guest 10.3 Å from its images. The learned potential PET-MAD, which knows no charge, relaxed 15 starts, with the guest or its neighbours pushed off each site. r²SCAN relaxed every atom, from each ideal site, keeping each start's symmetry. The plane waves faded out smoothly about a cutoff of 450 eV, with Gaussian smearing of 0.2 eV, and energies are taken to zero width. It was relaxed on 3×3×1 k-points, and its energy is on 6×6×2. The DFT code's search for lower electronic states ran on each final structure, on the coarser mesh, and included magnetic ones. PBEsol and RPBE repeated the main sites as single points on r²SCAN's structures, at 360 and 360 eV. The structures were scaled by 0.996 for PBEsol and 1.011 for RPBE, which brings the pure host to that functional's own volume. There is no spin–orbit coupling, and no vibration or temperature. Neighbours are listed out to 3.22 Å, or to 1.22 times the nearest one's distance if that is more.", "known_errors": "These segregation energies haven't been checked against measurements. Wider or longer cells, or denser k-meshes, moved the energies of ten substitutional solutes in nonmagnetic elemental metals by 0.005 eV (5%) on average, and at most by 0.02. Larger cells weren't tried in compounds. A search with three times the starts and no symmetry changed one of 13 cases drawn at random, none of them an interstitial, by over 0.01 eV. That was Ni in TiN, by 0.06, which can leave its site in several directions. A metal's expansion is an estimate, corrected by the finer mesh's stress and a guessed stiffness, and can differ by 0.05 Å from its relaxed structure's.", "doubts": ["Some of these results are doubtful; see the notes after them."], "segregation_energy_on_the_tighter_site_in_the_fault's_middle_plane_eV": {"r2SCAN": -0.164, "PBEsol": -0.171, "RPBE": -0.11}, "agreement": "The methods agree on the sign. They span 0.061, or 41% of their mean size.", "lowest_site_near_the_fault": {"height_ang": 0.0, "segregation_energy_eV": {"r2SCAN": -0.465, "PBEsol": -0.497, "RPBE": -0.465}}, "sites": [{"height_ang": 0.0, "segregation_energy_eV": {"r2SCAN": -0.164, "PBEsol": -0.171, "RPBE": -0.11}, "r2SCAN": {"without_the_guest": {"neighbours_ang": "4 Ru at 2.530, 1 Ru at 2.589, 4 Ru at 2.641, 2 Ru at 2.704", "bader_charge_e": -0.01}, "neighbours_ang": "4 Ru at 2.564, 4 Ru at 2.631, 1 Ru at 2.708, 2 Ru at 2.771", "move_off_the_site_ang": 0.07, "bader_charge_e": 1.58, "segregation_on_the_coarser_mesh_eV": -0.174}}, {"height_ang": 0.0, "segregation_energy_eV": {"r2SCAN": -0.465, "PBEsol": -0.497, "RPBE": -0.465}, "r2SCAN": {"without_the_guest": {"neighbours_ang": "1 Ru at 2.589, 4 Ru at 2.669, 2 Ru at 2.704, 4 Ru at 2.928, 2 Ru at 2.934", "bader_charge_e": 0.01}, "neighbours_ang": "1 Ru at 2.627, 2 Ru at 2.731, 4 Ru at 2.755, 4 Ru at 2.964, 2 Ru at 2.977", "move_off_the_site_ang": 0.03, "bader_charge_e": 1.6, "segregation_on_the_coarser_mesh_eV": -0.466}}, {"height_ang": -1.31, "segregation_energy_eV": {"r2SCAN": -0.31}, "r2SCAN": {"without_the_guest": {"neighbours_ang": "1 Ru at 2.619, 2 Ru at 2.641, 2 Ru at 2.647, 2 Ru at 2.669, 2 Ru at 2.704, 2 Ru at 2.715, 1 Ru at 2.802", "bader_charge_e": -0.01}, "neighbours_ang": "2 Ru at 2.647, 2 Ru at 2.693, 1 Ru at 2.703, 2 Ru at 2.749, 2 Ru at 2.755, 2 Ru at 2.778, 1 Ru at 2.911", "move_off_the_site_ang": 0.08, "bader_charge_e": 1.6, "segregation_on_the_coarser_mesh_eV": -0.324}}, {"height_ang": -7.66, "segregation_energy_eV": {"r2SCAN": 0.038}, "r2SCAN": {"without_the_guest": {"neighbours_ang": "3 Ru at 2.635, 2 Ru at 2.644, 1 Ru at 2.652, 4 Ru at 2.704, 2 Ru at 2.709", "bader_charge_e": 0.0}, "neighbours_ang": "3 Ru at 2.685, 3 Ru at 2.698, 6 Ru at 2.740", "move_off_the_site_ang": 0.0, "bader_charge_e": 1.6, "segregation_on_the_coarser_mesh_eV": 0.036}}, {"height_ang": -8.18, "role": "the reference", "stands_at_eV": 0.0, "r2SCAN": {"without_the_guest": {"neighbours_ang": "4 Ru at 2.637, 2 Ru at 2.654, 2 Ru at 2.697, 2 Ru at 2.704, 2 Ru at 2.709", "bader_charge_e": 0.0}, "neighbours_ang": "2 Ru at 2.687, 2 Ru at 2.693, 2 Ru at 2.700, 2 Ru at 2.735, 4 Ru at 2.742", "move_off_the_site_ang": 0.0, "bader_charge_e": 1.6}}], "relaxation_volume_at_the_reference_from_the_cell's_pressure_r2SCAN_ang3": 2.3, "clean_fault_r2SCAN": {"energy_mJ_per_m2": 981, "expansion_along_the_normal_ang": 0.09, "volume_for_each_site_ang3": 13.57}, "perfect_crystal_r2SCAN": {"space_group": "P6_3/mmc (194)", "unstrained_cell_to_which_the_indices_refer": {"a_ang": 2.704, "b_ang": 2.704, "c_ang": 4.263, "alpha": 90.0, "beta": 90.0, "gamma": 120.0}, "bulk_modulus_at_fixed_shape_and_sites_GPa": 338}, "structures_r2SCAN": {"about": "The atoms are those nearest the guest, in Å from it, with z along the fault's normal.", "cell_ang": [[8.113, -6.333, 0.0], [8.113, 6.333, 0.0], [0.0, 0.0, 34.85]], "at_a_height_of_0.0_ang": ["Mg 0.000 0.000 0.000", "Ru -1.361 -0.952 -1.953", "Ru -1.361 -0.952 1.953", "Ru 1.361 -0.952 -1.953", "Ru 1.361 -0.952 1.953", "Ru -1.372 1.809 -1.329", "Ru -1.372 1.809 1.329", "Ru 1.372 1.809 -1.329", "Ru 1.372 1.809 1.329", "Ru 0.000 -2.708 0.000", "Ru 2.771 -0.059 0.000", "Ru -2.771 -0.059 0.000", "Ru 0.000 0.797 -3.414", "Ru 0.000 0.797 3.414", "Ru 0.000 3.671 0.000", "Ru 2.677 -2.643 0.000", "Ru -2.677 -2.643 0.000", "Ru 0.000 -2.930 -2.890", "Ru 0.000 -2.930 2.890", "Ru -2.700 0.810 -3.446", "Ru -2.700 0.810 3.446", "Ru 2.700 0.810 -3.446", "Ru 2.700 0.810 3.446", "Ru 0.000 3.387 -2.919", "Ru 0.000 3.387 2.919", "Ru -2.714 3.685 0.000", "Ru 2.714 3.685 0.000", "Ru 4.063 -0.953 -1.961", "Ru 4.063 -0.953 1.961", "Ru -4.063 -0.953 -1.961"], "at_the_reference": ["Mg 0.000 0.000 0.000", "Ru 0.000 -0.302 -2.670", "Ru 0.000 2.631 0.548", "Ru -1.365 0.887 2.146", "Ru 1.365 0.887 2.146", "Ru 1.365 -2.055 -1.098", "Ru -1.365 -2.055 -1.098", "Ru 1.365 -1.764 1.582", "Ru -1.365 -1.764 1.582", "Ru 2.742 0.003 0.000", "Ru -1.373 1.749 -1.605", "Ru 1.373 1.749 -1.605", "Ru -2.742 0.003 0.000", "Ru 0.000 -0.864 3.641", "Ru -2.694 2.579 0.520", "Ru 2.694 2.579 0.520", "Ru 2.697 -0.281 -2.616", "Ru -2.697 -0.281 -2.616", "Ru 0.000 -3.738 0.520", "Ru 0.000 2.864 3.149", "Ru 0.000 -2.865 -3.156", "Ru 2.705 -0.864 3.658", "Ru -2.705 -0.864 3.658", "Ru -1.351 4.320 -1.062", "Ru 1.351 4.320 -1.062", "Ru 2.706 -3.750 0.520", "Ru -2.706 -3.750 0.520", "Ru -4.059 0.860 2.108", "Ru 4.059 0.860 2.108", "Ru 4.058 -2.023 -1.070"]}, "notes_on_the_results": {"doubts": ["The two farthest sites differ by 0.038 eV, or 8% of the largest energy near the fault, so the reference is that uncertain."]}, "run_times": ["r²SCAN relaxation of the perfect crystal, in the DFT code (2 atoms): 19 s on 8 vCPUs (AMD EPYC).", "a search of a boundary's structures on the learned potential PET-MAD (44 atoms): 78 s on 16 vCPUs (AMD EPYC).", "r²SCAN relaxation of a fault, with single points of it and of the perfect crystal, in the DFT code (44 atoms): 1,285 s on 16 vCPUs (AMD EPYC).", "a search of a guest's sites and forms on the learned potential PET-MAD (264 atoms): 67 s on 16 vCPUs (Intel Xeon).", "r²SCAN runs of the wide cell without a guest, in the DFT code, 2 runs (264 atoms): 521 to 813 s each on 16 vCPUs (AMD EPYC, Intel Xeon).", "r²SCAN relaxation and single point of a guest at one site, in the DFT code, 5 runs (264 atoms): 176 to 197 s each on one H200.", "PBEsol search for the perfect crystal's volume, in the DFT code (2 atoms): 7 s on 8 vCPUs (AMD EPYC).", "PBEsol single points on r²SCAN's structures, in the DFT code, 3 runs (264 atoms): 1,815 to 2,442 s each on 32 vCPUs (AMD EPYC, Intel Xeon).", "RPBE search for the perfect crystal's volume, in the DFT code (2 atoms): 9 s on 8 vCPUs (AMD EPYC).", "RPBE single points on r²SCAN's structures, in the DFT code, 3 runs (264 atoms): 1,922 to 2,315 s each on 32 vCPUs (AMD EPYC)."]}